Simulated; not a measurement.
{"series": "Local modes of Ti_Hf–H_i in monoclinic HfO₂, by charge", "what_changes": "the charge", "about": "These values are gathered from the members' own records, and the series may have further members that aren't given here. A pair of members is compared in the methods that have both. The methods disagree on it if two put it in opposite orders, each by more than any stated margin, and it's otherwise too close to tell if one is within that margin. Signs are counted likewise. A percentage is null where the mean size is within the margin. Agreement between methods doesn't show that they're right.", "quantities": [{"quantity": "the harmonic wavenumber of the highest local vibrational mode of the defect's light atoms and their neighbours, in cm⁻¹", "methods_and_checks": ["Plane-wave PAW DFT in VASP, by finite displacements, in cells of 64 to 224 sites. Each method relaxes the defect itself, on one fixed lattice. A mode counts as local only outside the host's phonon bands, so a defect with none may still vibrate faster than one whose mode lies in a gap between them. Another method's value is for the mode that is highest in r²SCAN, though it may not be that method's own highest. It's r²SCAN's value times their ratio, which may be from a smaller cell or fewer k-points. A small v is a vacancy. For modes of H, r²SCAN passed a check against 43 measured lines, mostly stretches, in Si, Ge, III–V and II–VI compounds and oxides. Taking the anharmonic fundamental where one is given, it was 3.3% off on average and 12% at worst, and its changes between defects in one host were 15% off, with the right sign in all 61 that were over 3%. Ten of those stretches have only a harmonic value, which was 5% too high on average. With the same anharmonic shifts, HSE06 was about 4% off (mostly too high), PBEsol 6% (mostly too low) and RPBE 3%."], "members": [{"member": "0", "note": "In r²SCAN it lies 307% above the host's phonon bands. The light atom with the largest share is H (94%), which is nearest to O at 0.99 Å and Ti at 2.21 Å.", "r²SCAN": 3340.0, "HSE06": 3418.0, "PBEsol": 3013.0, "RPBE": 3254.0}, {"member": "+1", "note": "In r²SCAN it lies 337% above the host's phonon bands. The light atom with the largest share is H (94%), which is nearest to O at 0.97 Å and Ti at 2.31 Å.", "r²SCAN": 3581.0, "HSE06": 3673.0, "PBEsol": 3399.0, "RPBE": 3475.0}], "agreement": {"margin": 10.0, "all methods": {"on_each_member's_sign": {"agree": 2, "disagree": 0}, "on_each_pair's_order": {"agree": 1, "disagree": 0}}, "HSE06 against r²SCAN": {"on_each_member's_sign": {"agree": 2, "disagree": 0}, "on_each_pair's_order": {"agree": 1, "disagree": 0}, "mean_difference": 85.0, "mean_absolute_difference_as_percent_of_the_mean_size": 2.5, "mean_absolute_difference_in_changes_between_members_as_percent_of_their_mean_size": 5.8}, "PBEsol against r²SCAN": {"on_each_member's_sign": {"agree": 2, "disagree": 0}, "on_each_pair's_order": {"agree": 1, "disagree": 0}, "mean_difference": -254.0, "mean_absolute_difference_as_percent_of_the_mean_size": 7.4, "mean_absolute_difference_in_changes_between_members_as_percent_of_their_mean_size": 60.2}, "RPBE against r²SCAN": {"on_each_member's_sign": {"agree": 2, "disagree": 0}, "on_each_pair's_order": {"agree": 1, "disagree": 0}, "mean_difference": -96.0, "mean_absolute_difference_as_percent_of_the_mean_size": 2.8, "mean_absolute_difference_in_changes_between_members_as_percent_of_their_mean_size": 8.3}}}]}